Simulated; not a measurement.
{"formula": "PdV4S8", "space_group": "P6_3/mmc", "property": "magnetic ordering temperature, exchange couplings and magnons", "method": {"name": "r²SCAN linear response, with a classical Monte Carlo", "program": "The DFT code and UppASD 6.0.2"}, "notes": ["The spins are turned slightly, with all the electrons free to relax, and the energy is mapped on E = −Σ J e·e over pairs of unit vectors, so a positive J favours parallel spins.", "The response is on a k-mesh of 256 points, with 272 empty bands and a smearing of 0.1 eV.", "The Curie–Weiss temperature is much rougher than an ordering temperature, and can have the wrong sign where couplings compete.", "A coupling's neighbours are the number of such pairs that an atom of its first site has, on average.", "An element's sites are numbered as they come in the structure.", "The remaining notes are on the crystal's structure and ground state.", "Without a U, r²SCAN can turn an insulating sulfide or selenide with moments into a metal, as r²SCAN did GaV₄S₈ in our tests, though most such metals had no gap in HSE06 either.", "r²SCAN can give a metal moments that are too large, or that the real one lacks, and can choose the wrong order."], "caution": "Some of these results are doubtful; see the notes after them.", "structure": {"cell": {"a": 6.419, "c": 12.128}, "sites": [["Pd", "2a", 0, 0, 0], ["V", "2b", 0, 0, 0.25], ["V", "6h", 0.4904, 0.9808, 0.25], ["S", "4f", "1/3", "2/3", 0.124], ["S", "12k", 0.1682, 0.3364, 0.6326]], "relaxed_in": "r²SCAN", "starting_structure": "a guess, made by putting other elements into a known structure and scaling its cell"}, "values": {"neel_temperature_K": 98, "mean_field_temperature_K": 129, "curie_weiss_temperature_K": 69, "model_keeps_the_order": true, "magnon_bandwidth_meV": 111, "fastest_magnon_speed_km_per_s": 27, "slowest_magnon_speed_km_per_s": 19, "mean_spins_with_what_they_induce_μB": {"V1": 0.77}, "chief_couplings": [{"pair": "V1–V1", "distance_Å": 6.06, "neighbours": 2, "spins": "opposed", "J_meV": -4.31}, {"pair": "V1–V1", "distance_Å": 6.42, "neighbours": 6, "spins": "parallel", "J_meV": 3.93}, {"pair": "V1–V1", "distance_Å": 8.83, "neighbours": 12, "spins": "opposed", "J_meV": 0.1}, {"pair": "V1–V1", "distance_Å": 11.12, "neighbours": 6, "spins": "parallel", "J_meV": 1.03}, {"pair": "V1–V1", "distance_Å": 12.84, "neighbours": 6, "spins": "parallel", "J_meV": -0.77}]}, "ground_state": {"method": "r²SCAN", "program": "dft", "energy_above_hull_meV_per_atom": 63, "magnetic_order": "antiferromagnetic"}, "notes_on_the_results": {"notes": ["In this calculation it is a metal.", "All of one atom's couplings add up to: V1 +33.3 meV. In such a sum each counts as positive where it favours this order. The model fades them out between 7 and 14 Å, and each sum is of the faded ones, though the chief couplings are given whole. In the model, parallel spins lie 7.7 meV per spin above this order, with the structure held.", "In the model this order is stable against every small turn, so no spiral, canting or other order lies lower.", "Moments this small change their size as they turn, which the model leaves out, so the temperatures may be wrong by a factor of two or more.", "The magnons are from linear spin-wave theory without anisotropy. The higher magnons would be broadened by the electrons' spin flips. The model holds these small moments at a fixed size, so its magnons may be far off.", "The remaining notes are on the crystal's structure and ground state.", "Another structure of this formula, one built by analogy in space group P-1, lies 32 meV per atom below the crystal."]}, "run_times": {"this_property": ["r²SCAN single point with exchange couplings (26 atoms, 256 k-points, spin-polarised): 36 min on 32 vCPUs (Intel Xeon).", "UppASD, classical Heisenberg Monte Carlo temperature scan with the model's ground state and spin waves (2 spins and 58 couplings per cell, supercells of some thousands of spins): 28 s on 16 vCPUs (AMD EPYC).", "Together these used 19 vCPU-hours."]}}